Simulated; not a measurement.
{"series": "Adsorption of HfCp(NMe2)3 on monoclinic HfO₂(-111)", "what_changes": "how the surface is ended", "about": "These values are gathered from the members' own records, and the series may have further members that aren't given here. A pair of members is compared in the methods that have both. The methods disagree on it if two put it in opposite orders, each by more than any stated margin, and it's otherwise too close to tell if one is within that margin. Signs are counted likewise. A percentage is null where the mean size is within the margin. Agreement between methods doesn't show that they're right.", "quantities": [{"quantity": "adsorption energy, in eV", "methods_and_checks": ["Plane-wave PAW DFT, with one adsorbate in a periodic slab's cell. A learned potential proposed the poses, r²SCAN+rVV10 relaxed the best, and the other functionals took its lowest structure, which they relaxed again on metals and left as it was elsewhere, so another form may be lower in them. Each value is for the lowest structure found in which the adsorbate stays whole, counted from the clean slab and the free adsorbate, and is negative for binding. A member that reacted in every start, or in effect in its lowest structure, is missing. Reactions weren't searched for and no barrier was calculated, so a member with no remark on a lower product may be only metastable too. Members can also differ in their cell, as each one's coverage shows, and unlike surfaces in their slab's thickness and in how fully they're ended."], "members": [{"member": "bare monoclinic HfO₂(-111)", "note": "0.8 per nm²; Hf bonded to the surface's O at 2.16 Å; its class is unchecked against measurements", "r²SCAN+rVV10": -3.05, "rev-vdW-DF2": -2.34, "RPBE-D3": -2.21, "HSE06-D3": -3.21, "ωB97M-V": -3.44}, {"member": "chlorinated monoclinic HfO₂(-111), with 2.3 terminal Cl and 6.9 bridging Cl per nm²", "note": "0.8 per nm²; no bond to the surface; its class is unchecked against measurements", "r²SCAN+rVV10": -0.74, "rev-vdW-DF2": -0.64, "RPBE-D3": -0.73, "HSE06-D3": -0.92, "ωB97M-V": -0.87}, {"member": "fluorinated monoclinic HfO₂(-111), with 18.3 F per nm²", "note": "0.8 per nm²; N bonded to the surface's Hf at 2.12 Å, with 4 Hf–O and 2 Hf–F bonds of the slab opened; counted from a metastable form of the clean slab; its class is unchecked against measurements", "r²SCAN+rVV10": -1.85, "rev-vdW-DF2": -1.72, "RPBE-D3": -2.17, "HSE06-D3": -2.06, "ωB97M-V": -1.85}, {"member": "hydroxylated monoclinic HfO₂(-111), with 2.3 terminal OH and 2.3 bridging OH per nm²", "note": "0.8 per nm²; N bonded to the surface's Hf at 2.44 Å, hydrogen-bonded; its class is unchecked against measurements", "r²SCAN+rVV10": -1.49, "rev-vdW-DF2": -1.06, "RPBE-D3": -1.24, "HSE06-D3": -1.64, "ωB97M-V": -1.64}, {"member": "hydroxylated monoclinic HfO₂(-111), with 2.3 terminal OH, 2.3 bridging OH and 2.3 H₂O per nm²", "note": "0.8 per nm²; hydrogen-bonded; its class is unchecked against measurements", "r²SCAN+rVV10": -1.09, "rev-vdW-DF2": -0.87, "RPBE-D3": -1.05, "HSE06-D3": -1.24, "ωB97M-V": -1.15}], "agreement": {"margin": 0.05, "all methods": {"on_each_member's_sign": {"agree": 5, "disagree": 0}, "on_each_pair's_order": {"agree": 9, "disagree": 0, "too_close_to_tell": 1}}, "rev-vdW-DF2 against r²SCAN+rVV10": {"on_each_member's_sign": {"agree": 5, "disagree": 0}, "on_each_pair's_order": {"agree": 10, "disagree": 0}, "mean_difference": 0.318, "mean_absolute_difference_as_percent_of_the_mean_size": 19.3, "mean_absolute_difference_in_changes_between_members_as_percent_of_their_mean_size": 28.3}, "RPBE-D3 against r²SCAN+rVV10": {"on_each_member's_sign": {"agree": 5, "disagree": 0}, "on_each_pair's_order": {"agree": 9, "disagree": 0, "too_close_to_tell": 1}, "mean_difference": 0.164, "mean_absolute_difference_as_percent_of_the_mean_size": 17.8, "mean_absolute_difference_in_changes_between_members_as_percent_of_their_mean_size": 47.6}, "HSE06-D3 against r²SCAN+rVV10": {"on_each_member's_sign": {"agree": 5, "disagree": 0}, "on_each_pair's_order": {"agree": 10, "disagree": 0}, "mean_difference": -0.17, "mean_absolute_difference_as_percent_of_the_mean_size": 10.3, "mean_absolute_difference_in_changes_between_members_as_percent_of_their_mean_size": 2.8}, "ωB97M-V against r²SCAN+rVV10": {"on_each_member's_sign": {"agree": 5, "disagree": 0}, "on_each_pair's_order": {"agree": 10, "disagree": 0}, "mean_difference": -0.146, "mean_absolute_difference_as_percent_of_the_mean_size": 8.9, "mean_absolute_difference_in_changes_between_members_as_percent_of_their_mean_size": 16.2}}}]}